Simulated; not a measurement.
{"material": "R-3m Al₄C₃(0001) on Amm2 BaTiO₃(100)", "family": "junctions of semiconductors and insulators", "design": {"substrate": "BaTiO3 Amm2", "film": "Al4C3", "fit": 1}, "method": "One abrupt interface between two stoichiometric slabs in vacuum, at 0 K, with the film strained to the substrate. Indices are on the axes of each space group's standard setting. Each crystal was relaxed beforehand in r²SCAN+rVV10 in VASP. The learned potential PET-MAD ranked its faces and endings, and with D3 chose the arrangement, and but for magnetic metals and some other magnets set the film's thinning and inner displacements and each slab's far face, which DFT holds as they are. r²SCAN+rVV10 in our DFT code (PAW, 480 eV, dipole correction) relaxed up to 6 Å on each side of the interface, and the same atoms of each slab alone, for up to three pairs of endings. The values are those of the pair with the highest work of separation less the cost of its two cuts, which is the potential's less what the bare slabs gain in DFT. Band edges are those of the unstrained bulk crystals in HSE06, plus any spin–orbit shift from r²SCAN in VASP, lined up by the atoms' potentials in each slab's middle, and followed to the interface along any field there.", "check_against_measurements": {"summary": "The valence offsets were compared with published measurements on 103 pairs, whatever face was measured, and the conduction offsets on 40, many of them derived from measured gaps. They were 0.91 and 0.93 eV off (root mean square). Half of the valence offsets were within 0.38 eV, but 19 missed by over 1 eV, and the worst by 3.9 eV. Sorted afterwards, those with a face that is said to be made neutral by a partly filled plane, or with a warning of a field, did no better than predicting no change, and those with a gap of over 6 eV were about 1.2 eV off. The work and the dipole are unchecked. About a fifth of the library was added after this comparison: most of its magnets, ordered alloys and semimetals, every crystal of over 24 atoms, and those with Pr, Nd or a noble gas.", "properties": {"valence offset": {"bar": "missed, with a mean error in a change of 0.92 eV, against a bar of 0.35 and 1.76 for predicting no change", "least_change_taken_as_resolved": "0.95 eV"}, "conduction offset": {"bar": "missed, with a mean error in a change of 0.70 eV, against a bar of 0.35 and 1.42 for predicting no change", "least_change_taken_as_resolved": "0.95 eV"}}}, "known_limit": "Our DFT code often warns that a k-mesh, which is shifted off Γ, lacks the crystal's symmetry. For 107 bulk crystals with that warning, the HSE06 gaps were within 0.1 eV of VASP's. Its effect on the slabs is untested.", "warnings": ["Nothing tests how far the two crystals would react in time, or whether this interface could be grown. Other faces, endings or oxygen contents can give very different values."], "caution": "Some of these results are doubtful; see the notes after them.", "substrate": {"formula": "BaTiO3", "space_group": "Amm2", "lattice_lengths_A": [3.972, 5.668, 5.683], "face": "(100)", "cells_in_the_ending": 1, "outer_planes_before_relaxing": "TiO₂, BaO at 2.0 Å", "on_the_relaxed_bare_face": "each element's outermost atom lies at a depth of 0.0 Å for O, 0.1 Å for Ti and 1.9 Å for Ba", "hse06_gap_eV": 3.52, "r2scan_rvv10_gap_without_spin_orbit_coupling_eV": 2.44, "spin_orbit_coupling_included": true, "bare_ionisation_energy_eV": 7.51, "bare_electron_affinity_eV": 3.99}, "film": {"formula": "Al4C3", "space_group": "R-3m", "lattice_lengths_A": [3.33, 3.33, 24.898], "face": "(0001)", "cells_in_the_ending": 1, "outer_planes_before_relaxing": "Al, C at 0.3 Å, Al at 2.2 Å", "on_the_relaxed_bare_face": "each element's outermost atom lies at a depth of 0.0 Å for Al and 0.2 Å for C", "note": "The lattice lengths are the unstrained crystal's, and the bare levels the strained film's.", "hse06_gap_eV": 2.14, "r2scan_rvv10_gap_without_spin_orbit_coupling_eV": 1.67, "spin_orbit_coupling_included": false, "bare_ionisation_energy_eV": 4.71, "bare_electron_affinity_eV": 2.57}, "fit": "5 cells of Al₄C₃(0001) on 3 of BaTiO₃(100), with [10-10] along [001], in 48.3 Å² and 180 atoms; the film is strained by +2.1% and −1.5% in the plane and +0.1% along its normal", "values": {"valence_offset_eV": 2.47, "conduction_offset_eV": 1.09, "work_of_separation_J_per_m2": 1.75, "shortest_distance_across_A": 1.89, "interface_dipole_eV": -0.34, "alignment": "staggered (type II), with the lower conduction edge in BaTiO₃ and the higher valence edge in Al₄C₃"}, "standard_errors": {}, "definitions": {"valence_offset_eV": "The film's valence edge less the substrate's.", "conduction_offset_eV": "The film's conduction edge less the substrate's.", "work_of_separation_J_per_m2": "The energy to part the interface into two relaxed slabs, with the film still strained.", "shortest_distance_across_A": "The shortest distance between an atom of the substrate and one of the film.", "interface_dipole_eV": "How far joining raises the film's levels against the substrate's, from where a common vacuum level puts them."}, "search": ["the learned potential PET-MAD, with D3's dispersion, relaxed 32 placings of 2 pairs of endings, and has a work of separation of 1.76 J/m² for this one", "BaTiO₃ ends, before relaxing and in one cell of its face, in TiO₂, BaO at 2.0 Å", "Al₄C₃ ends, before relaxing and in one cell of its face, in Al, C at 0.3 Å, Al at 2.2 Å"], "other_endings": ["in the same DFT with BaTiO₃ ending in BaO, TiO₂ at 2.0 Å, which ranks 0.96 J/m² behind: valence offset +1.88 eV, conduction offset +0.51 eV, dipole +2.69 eV and work of separation 0.80 J/m², with a bare ionisation energy of 3.91 eV for BaTiO₃ and Al–O nearest across (its joined cell's furthest atom, of Al, moved 0.57 Å)"], "bonding": "shortest distance across 1.89 Å (Al–O, the film's atom first); contacts within 1.17 times their covalent radii and 0.7 Å of both atoms' shortest: Al–O 8.3 per nm² at 1.89–1.93 Å, C–Ti 6.2 per nm² at 2.20–2.37 Å, Al–Ti 2.1 per nm² at 2.84 Å", "structure": {"cell_A": [[4.024, 4.013, 0.0], [-8.016, 4.013, 0.0], [0.0, 0.0, 56.0]], "symbols": "Ba O Ti O O Ba O Ti O O Ba O Ti O O Ba O Ti O O Ba O Ti O O Ba O Ti O O Ba O Ti O O Ba O Ti O O Ba O Ti O O Ba O Ti O O Ba O Ti O O Ba O Ti O O Ba O Ti O O Ba O Ti O O Ba O Ti O O Al C Al C Al C Al Al C Al C Al C Al Al C Al C Al C Al Al C Al C Al C Al Al C Al C Al C Al Al C Al C Al C Al Al C Al C Al C Al Al C Al C Al C Al Al C Al C Al C Al Al C Al C Al C Al Al C Al C Al C Al Al C Al C Al C Al Al C Al C Al C Al Al C Al C Al C Al Al C Al C Al C Al", "substrate_atoms": 75, "positions_from_the_learned_potential_A": [[-4.0, 4.01, 6.6], [-1.94, 6.08, 6.55], [-2.02, 5.99, 8.44], [-1.96, 4.08, 8.46], [-3.93, 6.06, 8.46], [-4.0, 4.02, 10.5], [-1.94, 6.08, 10.49], [-2.03, 5.98, 12.46], [-1.95, 4.09, 12.46], [-3.92, 6.07, 12.46], [-4.0, 4.02, 14.44], [-1.94, 6.08, 14.44], [-2.03, 5.98, 16.43], [-1.95, 4.09, 16.43], [-3.92, 6.07, 16.43], [-4.0, 4.02, 18.41], [-1.94, 6.08, 18.41], [-2.02, 5.98, 20.37], [-1.96, 4.11, 20.42], [-3.89, 6.09, 20.43], [-4.05, 4.1, 22.47], [-1.85, 6.09, 22.42], [-1.79, 5.69, 24.36], [-1.83, 3.93, 24.13], [-3.55, 5.99, 24.6], [-3.99, 8.02, 6.6], [2.07, 2.06, 6.55], [-6.03, 5.99, 8.44], [-5.97, 4.08, 8.46], [0.07, 2.05, 8.46], [-8.01, 4.02, 10.5], [2.07, 2.06, 10.49], [1.97, 1.97, 12.46], [-5.96, 4.09, 12.46], [0.09, 2.06, 12.46], [0.01, 0.01, 14.44], [2.07, 2.06, 14.44], [1.97, 1.97, 16.43], [-5.96, 4.09, 16.43], [0.09, 2.06, 16.43], [0.01, 0.01, 18.41], [2.07, 2.06, 18.41], [1.98, 1.98, 20.36], [-5.94, 4.12, 20.43], [0.1, 2.05, 20.42], [-3.91, 7.98, 22.47], [2.09, 2.15, 22.43], [1.68, 2.21, 24.35], [-6.04, 4.47, 24.61], [-0.08, 2.17, 24.13], [0.02, 4.01, 6.6], [-1.95, 2.06, 6.55], [-2.03, 1.97, 8.44], [2.06, 4.08, 8.46], [-3.94, 2.05, 8.46], [0.02, 4.02, 10.5], [-1.95, 2.06, 10.49], [-2.04, 1.97, 12.46], [2.07, 4.09, 12.46], [-3.93, 2.06, 12.46], [0.02, 4.02, 14.44], [-1.95, 2.06, 14.44], [-2.04, 1.97, 16.43], [2.07, 4.09, 16.43], [-3.93, 2.06, 16.43], [0.02, 4.02, 18.41], [-1.95, 2.06, 18.41], [-2.06, 1.95, 20.36], [2.07, 4.09, 20.36], [-3.93, 2.06, 20.36], [0.02, 4.03, 22.21], [-2.07, 1.94, 22.35], [-2.01, 1.99, 24.29], [2.27, 4.11, 24.45], [-3.91, 2.26, 24.45], [-2.12, 1.9, 49.45], [-0.76, 3.26, 49.21], [-0.76, 3.24, 47.27], [-2.09, 1.92, 46.27], [-2.61, 3.8, 45.29], [-2.62, 3.8, 43.37], [-2.07, 1.94, 43.04], [-2.63, 3.79, 41.22], [-2.08, 1.94, 40.88], [-2.09, 1.92, 38.97], [-2.62, 3.8, 37.98], [-3.95, 2.48, 36.99], [-3.96, 2.46, 35.07], [-2.6, 3.82, 34.74], [-3.16, 5.66, 32.92], [-2.61, 3.81, 32.58], [-2.57, 3.8, 30.66], [-0.73, 3.28, 29.58], [-2.06, 1.96, 28.6], [-2.04, 1.98, 26.6], [2.56, 4.09, 26.35], [-4.52, 4.31, 49.45], [-3.16, 5.66, 49.21], [-3.17, 5.65, 47.27], [-4.5, 4.33, 46.27], [-5.01, 6.21, 45.29], [-5.02, 6.21, 43.37], [-4.47, 4.35, 43.04], [-5.03, 6.2, 41.22], [-4.48, 4.35, 40.88], [-4.5, 4.33, 38.97], [-5.02, 6.21, 37.98], [-6.35, 4.88, 36.99], [-6.36, 4.87, 35.07], [-5.0, 6.23, 34.74], [2.46, 4.06, 32.92], [-5.01, 6.22, 32.58], [-5.05, 6.22, 30.69], [-3.12, 5.68, 29.75], [-4.45, 4.34, 28.81], [-4.47, 4.28, 26.97], [-3.93, 2.56, 26.35], [-1.31, 5.11, 49.45], [-3.97, 2.45, 49.21], [-3.98, 2.44, 47.27], [-1.28, 5.13, 46.27], [-5.82, 3.0, 45.29], [-5.83, 2.99, 43.37], [-1.26, 5.16, 43.04], [-5.84, 2.99, 41.22], [-1.27, 5.15, 40.88], [-1.28, 5.13, 38.97], [-5.83, 3.0, 37.98], [-3.14, 5.69, 36.99], [-3.15, 5.67, 35.07], [-5.81, 3.02, 34.74], [-6.37, 4.86, 32.92], [-5.82, 3.01, 32.58], [-5.82, 2.96, 30.69], [-3.93, 2.45, 29.69], [-1.3, 5.24, 28.6], [-1.34, 5.22, 26.63], [-0.65, 3.36, 26.47], [1.1, 2.7, 49.45], [2.46, 4.06, 49.21], [2.45, 4.04, 47.27], [1.12, 2.72, 46.27], [0.6, 4.61, 45.29], [0.59, 4.6, 43.37], [1.14, 2.75, 43.04], [0.58, 4.59, 41.22], [1.14, 2.74, 40.88], [1.12, 2.72, 38.97], [0.6, 4.61, 37.98], [-0.74, 3.28, 36.99], [-0.75, 3.26, 35.07], [0.61, 4.62, 34.74], [-3.97, 2.45, 32.92], [0.6, 4.62, 32.58], [0.6, 4.61, 30.63], [2.45, 4.1, 29.69], [1.23, 2.7, 28.6], [1.21, 2.67, 26.64], [-6.29, 4.64, 26.47], [-3.71, 7.52, 49.45], [-6.37, 4.86, 49.21], [-6.38, 4.85, 47.27], [-3.68, 7.54, 46.27], [-0.21, 1.4, 45.29], [-0.22, 1.39, 43.37], [-3.66, 7.56, 43.04], [-0.23, 1.38, 41.22], [-3.67, 7.56, 40.88], [-3.68, 7.54, 38.97], [-0.21, 1.4, 37.98], [2.48, 4.08, 36.99], [2.46, 4.06, 35.07], [-0.2, 1.41, 34.74], [-0.76, 3.26, 32.92], [-0.21, 1.4, 32.58], [-0.22, 1.44, 30.66], [-6.35, 4.9, 29.75], [-3.67, 7.59, 28.81], [-3.74, 7.56, 26.97], [-3.38, 5.74, 26.47]], "relaxed_positions_A": [[-4.0, 4.01, 6.6], [-1.94, 6.08, 6.55], [-2.02, 5.99, 8.44], [-1.96, 4.08, 8.46], [-3.93, 6.06, 8.46], [-4.0, 4.02, 10.5], [-1.94, 6.08, 10.49], [-2.03, 5.98, 12.46], [-1.95, 4.09, 12.46], [-3.92, 6.07, 12.46], [-4.0, 4.02, 14.44], [-1.94, 6.08, 14.44], [-2.03, 5.98, 16.43], [-1.95, 4.09, 16.43], [-3.92, 6.07, 16.43], [-4.0, 4.02, 18.41], [-1.94, 6.08, 18.41], [-2.03, 5.98, 20.39], [-1.96, 4.11, 20.42], [-3.9, 6.09, 20.43], [-4.05, 4.09, 22.48], [-1.86, 6.08, 22.42], [-1.79, 5.69, 24.37], [-1.82, 3.92, 24.16], [-3.55, 5.98, 24.61], [-3.99, 8.02, 6.6], [2.07, 2.06, 6.55], [-6.03, 5.99, 8.44], [-5.97, 4.08, 8.46], [0.07, 2.05, 8.46], [-8.01, 4.02, 10.5], [2.07, 2.06, 10.49], [1.97, 1.97, 12.46], [-5.96, 4.09, 12.46], [0.09, 2.06, 12.46], [0.01, 0.01, 14.44], [2.07, 2.06, 14.44], [1.97, 1.97, 16.43], [-5.96, 4.09, 16.43], [0.09, 2.06, 16.43], [0.01, 0.01, 18.41], [2.07, 2.06, 18.41], [1.97, 1.97, 20.39], [-5.94, 4.12, 20.43], [0.1, 2.04, 20.42], [-3.91, 7.98, 22.48], [2.08, 2.14, 22.42], [1.68, 2.21, 24.37], [-6.05, 4.46, 24.61], [-0.08, 2.18, 24.15], [0.02, 4.01, 6.6], [-1.95, 2.06, 6.55], [-2.03, 1.97, 8.44], [2.06, 4.08, 8.46], [-3.94, 2.05, 8.46], [0.02, 4.02, 10.5], [-1.95, 2.06, 10.49], [-2.04, 1.97, 12.46], [2.07, 4.09, 12.46], [-3.93, 2.06, 12.46], [0.02, 4.02, 14.44], [-1.95, 2.06, 14.44], [-2.04, 1.97, 16.43], [2.07, 4.09, 16.43], [-3.93, 2.06, 16.43], [0.02, 4.02, 18.41], [-1.95, 2.06, 18.41], [-2.07, 1.94, 20.41], [2.07, 4.08, 20.36], [-3.94, 2.06, 20.36], [0.02, 4.03, 22.22], [-2.06, 1.95, 22.33], [-2.02, 1.99, 24.37], [2.27, 4.1, 24.44], [-3.92, 2.26, 24.44], [-2.1, 1.91, 49.48], [-0.74, 3.26, 49.24], [-0.75, 3.25, 47.3], [-2.08, 1.93, 46.3], [-2.6, 3.81, 45.32], [-2.61, 3.8, 43.41], [-2.06, 1.95, 43.07], [-2.62, 3.8, 41.25], [-2.07, 1.95, 40.91], [-2.08, 1.93, 39.0], [-2.6, 3.81, 38.01], [-3.94, 2.48, 37.02], [-3.95, 2.47, 35.1], [-2.59, 3.83, 34.77], [-3.15, 5.67, 32.95], [-2.6, 3.82, 32.61], [-2.57, 3.8, 30.69], [-0.72, 3.29, 29.59], [-2.05, 1.96, 28.62], [-2.03, 1.98, 26.57], [2.58, 4.08, 26.34], [-4.51, 4.31, 49.48], [-3.15, 5.67, 49.24], [-3.15, 5.66, 47.3], [-4.48, 4.33, 46.3], [-5.0, 6.22, 45.32], [-5.01, 6.21, 43.41], [-4.46, 4.36, 43.07], [-5.02, 6.21, 41.25], [-4.47, 4.36, 40.91], [-4.48, 4.34, 39.0], [-5.0, 6.22, 38.01], [-6.34, 4.89, 37.02], [-6.35, 4.88, 35.1], [-4.99, 6.23, 34.77], [2.47, 4.07, 32.95], [-5.0, 6.23, 32.61], [-5.05, 6.22, 30.72], [-3.1, 5.69, 29.77], [-4.44, 4.35, 28.83], [-4.46, 4.28, 26.98], [-3.95, 2.58, 26.34], [-1.29, 5.12, 49.48], [-3.96, 2.46, 49.24], [-3.97, 2.45, 47.3], [-1.27, 5.14, 46.3], [-5.81, 3.01, 45.32], [-5.82, 3.0, 43.41], [-1.25, 5.16, 43.07], [-5.83, 3.0, 41.25], [-1.25, 5.16, 40.91], [-1.27, 5.14, 39.0], [-5.82, 3.01, 38.01], [-3.12, 5.69, 37.02], [-3.14, 5.68, 35.1], [-5.8, 3.02, 34.77], [-6.36, 4.87, 32.95], [-5.81, 3.02, 32.61], [-5.82, 2.97, 30.72], [-3.91, 2.45, 29.7], [-1.29, 5.24, 28.63], [-1.34, 5.23, 26.65], [-0.62, 3.38, 26.41], [1.11, 2.71, 49.48], [2.47, 4.07, 49.24], [2.46, 4.05, 47.3], [1.13, 2.73, 46.3], [0.61, 4.61, 45.32], [0.6, 4.61, 43.41], [1.15, 2.76, 43.07], [0.6, 4.6, 41.25], [1.15, 2.75, 40.91], [1.13, 2.73, 39.0], [0.61, 4.61, 38.01], [-0.72, 3.29, 37.02], [-0.74, 3.27, 35.1], [0.62, 4.63, 34.77], [-3.96, 2.46, 32.95], [0.62, 4.62, 32.61], [0.62, 4.62, 30.67], [2.46, 4.11, 29.7], [1.23, 2.72, 28.63], [1.22, 2.66, 26.65], [-6.28, 4.63, 26.48], [-3.7, 7.53, 49.48], [-6.36, 4.87, 49.24], [-6.37, 4.85, 47.3], [-3.67, 7.55, 46.3], [-0.2, 1.4, 45.32], [-0.21, 1.4, 43.41], [-3.65, 7.57, 43.07], [-0.21, 1.39, 41.25], [-3.66, 7.57, 40.91], [-3.67, 7.55, 39.0], [-0.2, 1.4, 38.01], [2.49, 4.09, 37.02], [2.48, 4.07, 35.1], [-0.19, 1.42, 34.77], [-0.74, 3.26, 32.95], [-0.19, 1.41, 32.61], [-0.21, 1.44, 30.69], [-6.34, 4.91, 29.77], [-3.66, 7.59, 28.83], [-3.73, 7.57, 26.98], [-3.39, 5.75, 26.48]], "largest_force_eV_per_A": 0.012}, "notes_on_the_results": {"warnings": ["The crystals have begun to react or mix, and the values include that. These atoms have lost at least half of their shortest bonds to their own crystal, and are bonded to the other: 2 O of BaTiO₃ (from Ti to Al)."]}, "run_times": ["structure search with the learned potential PET-MAD and D3 (180 atoms): 366 s on 16 vCPUs (AMD EPYC).", "r²SCAN+rVV10 potentials and edges of a bulk crystal in our DFT code, 2 runs (5 to 7 atoms): 5 to 17 s each on 16 vCPUs (AMD EPYC, Intel Xeon).", "HSE06 band edges of a bulk crystal in our DFT code, 2 runs (5 to 7 atoms): 17 to 19 s each on 16 vCPUs (AMD EPYC, Intel Xeon).", "r²SCAN+rVV10 relaxation of a slab in our DFT code, 5 runs (75 to 180 atoms): 120 to 647 s each on 16 vCPUs (Intel Xeon).", "r²SCAN+rVV10 single point of a slab in our DFT code, 5 runs (75 to 180 atoms): 44 to 441 s each on 16 vCPUs (Intel Xeon)."]}